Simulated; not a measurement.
{"formula": "ScNb6Sn6", "space_group": "P6/mmm", "property": "Bader charges", "method": {"name": "r²SCAN, with Bader's analysis of the density", "program": "our DFT code", "known_error": "In our tests on over 100 crystals, our DFT code's and VASP's mean charges of an element differed by 0.01 e in the median, and by about 0.3 e at most, in perchlorates, where our DFT code's match a calculation with all the electrons."}, "notes": ["Sites are numbered by element in the order of the structure's list, and are given only where an element's atoms differ by 0.05 e or more.", "A Bader charge is not an oxidation state: in a salt it's usually smaller, and in an alloy it also counts how the atoms share the space.", "Our own script averages the atoms' charges, and gives any maximum of the density on a bond between two like atoms of a non-metal or metalloid to those atoms.", "Electrons between the atoms, as in an electride, count as an atom's unless the density has a maximum there.", "The values leave out spin–orbit coupling."], "structure": {"cell": {"a": 5.754, "c": 9.614}, "sites": [["Sc", "1a", 0, 0, 0], ["Nb", "6i", 0.5, 0, 0.2487], ["Sn", "2c", "1/3", "2/3", 0], ["Sn", "2d", "1/3", "2/3", 0.5], ["Sn", "2e", 0, 0, 0.3118]], "relaxed_in": "r²SCAN", "starting_structure": "a guess, made by putting other elements into another crystal's structure, and relaxing or resizing it with learned potentials"}, "values": {"mean_charges_e": {"Sc": 1.5, "Nb": 0.51, "Sn": -0.76}, "charges_of_unlike_sites_e": {"Sn1": -1.0, "Sn2": -0.48, "Sn3": -0.8}, "mean_basin_volumes_Å3": {"Sc": 13.3, "Nb": 17.3, "Sn": 26.4}}, "ground_state": {"method": "r²SCAN", "program": "our DFT code", "energy_above_hull_meV_per_atom": 0, "magnetic_order": "none"}, "run_times": {"this_property": ["Our DFT code, r²SCAN single point with Bader charges (13 atoms, 405 k-points): 28 s on 4 vCPUs (AMD EPYC)."]}}